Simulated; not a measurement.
{"series": "Local modes of Al_Si–C_Si(0) across hosts", "what_changes": "the host", "about": "These values are gathered from the members' own records, and the series may have further members that aren't given here. A pair of members is compared in the methods that have both. The methods disagree on it if two put it in opposite orders, each by more than any stated margin, and it's otherwise too close to tell if one is within that margin. Signs are counted likewise. A percentage is null where the mean size is within the margin. Agreement between methods doesn't show that they're right.", "quantities": [{"quantity": "the harmonic wavenumber of the highest local vibrational mode of the defect's light atoms and their neighbours, in cm⁻¹", "methods_and_checks": ["Plane-wave PAW DFT in VASP, by finite displacements, in cells of 64 to 224 sites. Each method relaxes the defect itself, on one fixed lattice. A mode counts as local only outside the host's phonon bands, so a defect with none may still vibrate faster than one whose mode lies in a gap between them. Another method's value is for the mode that is highest in r²SCAN, though it may not be that method's own highest. It's r²SCAN's value times their ratio, which may be from a smaller cell or fewer k-points. A small v is a vacancy. For modes of heavier atoms, r²SCAN passed a check against 45 measured lines in semiconductors, with none in an oxide. It found no mode for one. Its harmonic values of the rest were 2.0% off on average and 9% at worst, and its changes between defects in one host were 8% off, with the right sign in 269 of the 270 that were over 3%. HSE06 was about 2% off, and PBEsol and RPBE 3 to 4% too low."], "members": [{"member": "α-quartz SiO₂", "note": "In r²SCAN it lies 33% above the host's phonon bands. The light atom with the largest share is C (66%), which is nearest to O at 1.24 Å and O at 1.30 Å.", "r²SCAN": 1635.0, "HSE06": 1685.0, "PBEsol": 1611.0, "RPBE": 1591.0}, {"member": "β-Si₃N₄", "note": "In r²SCAN it lies 17% above the host's phonon bands. The light atom with the largest share is C (64%), which is nearest to N at 1.36 Å and N at 1.39 Å.", "r²SCAN": 1315.0, "HSE06": 1345.0, "PBEsol": 1322.0, "RPBE": 1314.0}], "agreement": {"margin": 10.0, "all methods": {"on_each_member's_sign": {"agree": 2, "disagree": 0}, "on_each_pair's_order": {"agree": 1, "disagree": 0}}, "HSE06 against r²SCAN": {"on_each_member's_sign": {"agree": 2, "disagree": 0}, "on_each_pair's_order": {"agree": 1, "disagree": 0}, "mean_difference": 40.0, "mean_absolute_difference_as_percent_of_the_mean_size": 2.7, "mean_absolute_difference_in_changes_between_members_as_percent_of_their_mean_size": 6.2}, "PBEsol against r²SCAN": {"on_each_member's_sign": {"agree": 2, "disagree": 0}, "on_each_pair's_order": {"agree": 1, "disagree": 0}, "mean_difference": -8.5, "mean_absolute_difference_as_percent_of_the_mean_size": 1.1, "mean_absolute_difference_in_changes_between_members_as_percent_of_their_mean_size": 9.7}, "RPBE against r²SCAN": {"on_each_member's_sign": {"agree": 2, "disagree": 0}, "on_each_pair's_order": {"agree": 1, "disagree": 0}, "mean_difference": -22.5, "mean_absolute_difference_as_percent_of_the_mean_size": 1.5, "mean_absolute_difference_in_changes_between_members_as_percent_of_their_mean_size": 13.4}}}]}